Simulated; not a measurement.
{"formula": "RbAc2I7", "space_group": "Cmmm", "property": "Bader charges", "method": {"name": "r²SCAN+rVV10, with Bader's analysis of the density", "program": "our DFT code", "known_error": "In our tests on over 100 crystals, our DFT code's and VASP's mean charges of an element differed by 0.01 e in the median, and by about 0.3 e at most, in perchlorates, where our DFT code's match a calculation with all the electrons."}, "notes": ["A Bader charge is not an oxidation state: in a salt it's usually smaller, and in an alloy it also counts how the atoms share the space.", "Our own script averages the atoms' charges, and gives any maximum of the density on a bond between two like atoms of a non-metal or metalloid to those atoms.", "The values leave out spin–orbit coupling.", "The remaining notes are on the crystal's structure and ground state.", "The gap of a halide in r²SCAN+rVV10 is typically 25 to 35% too narrow, by our tests.", "With spin–orbit coupling a gap in r²SCAN+rVV10 is usually too narrow, so it needn't be nearer the real one than the gap without."], "values": {"mean_charges_e": {"Rb": 0.92, "Ac": 2.05, "I": -0.72}, "mean_basin_volumes_Å3": {"Rb": 35.8, "Ac": 26.3, "I": 55.3}}, "structure": {"cell": {"a": 10.284, "b": 16.276, "c": 6.406}, "sites": [["Rb", "2a", 0, 0, 0], ["Ac", "4j", 0, 0.2998, 0.5], ["I", "2c", 0.5, 0, 0.5], ["I", "4i", 0, 0.2721, 0], ["I", "8q", 0.1888, 0.1328, 0.5]], "relaxed_in": "r²SCAN+rVV10", "starting_structure": "a guess, made by putting other elements into a known structure and scaling its cell"}, "ground_state": {"method": "r²SCAN+rVV10", "program": "our DFT code", "energy_above_hull_meV_per_atom": 131, "magnetic_order": "none"}, "notes_on_the_results": {"notes": ["The basins leave out 11% of the cell, where the density is under 0.001 electrons per bohr³."]}, "run_times": {"this_property": ["Our DFT code, r²SCAN+rVV10 single point with Bader charges (10 atoms, 72 k-points): 60 s on 4 vCPUs (Intel Xeon)."]}}